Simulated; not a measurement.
{"reaction": "Pt(CH3)3Cp + O → Pt(CH2)(CH3)2Cp + OH", "what": "Abstraction in the gas: O takes H from C.", "abbreviations": {"Cp": "cyclopentadienyl, C5H5"}, "about": "One reaction of two uncharged molecules in the gas. The first is a precursor for atomic layer or chemical vapour deposition, a fragment of one or the product of its earlier exchanges, and the other a co-reactant, etchant, by-product or radical that it may meet. Such reactions run where doses overlap, and are only analogues of those on a surface. The reaction was listed by rule, so the same pair may react faster in another way, and its molecules may never have been made. Each is taken as a monomer, though some, such as BH3 and many of Al's, dimerise. Formulas show which atoms are joined, and no multiple bonds.", "method": {"program": "PySCF 2.15.1, in Gaussian basis sets with density fitting. Elements beyond Kr have scalar-relativistic core potentials, and lighter ones no relativity.", "search": "The learned potential OrbMol-v2 searched each molecule's shapes, conformers and spins. It sought the path from random guesses with the bonds half made, and by drawing the free molecules together, and followed each saddle down on both sides. Isomers of one complex are taken to interconvert freely.", "structures": "The lowest few forms of each molecule and the lowest path's saddles were relaxed in ωB97X-D3(BJ), in def2-TZVP with def2-SVP on C and H. So were that path's intermediates, and the reactants' complex and the deepest one where the potential binds them by over 34 kJ/mol, in one whole spin. That functional also gave the harmonic vibrations (by finite differences), the dipoles, the Mayer bond orders and the Hirshfeld charges, whose free atoms are spherical, spin-restricted Hartree–Fock ones.", "energies": "Single points on those structures in def2-TZVPD, with no counterpoise correction. ωB97M-V is the main method, and each molecule has the spin that is lowest in it. Open shells are unrestricted, and so is a singlet saddle, pair's complex or molecule with a partly filled d shell, where ωB97X-D3(BJ) finds that lower. Those states were tested for stability only in that functional, from which the others start. The d⁰ molecules of Cr, Ru and Os were tested too, unless a doubt says otherwise, but are taken as open shells only where all four functionals prefer that by 8 kJ/mol or more, since exact exchange favours it. Other singlet molecules are restricted and untested. r²SCAN has no exact exchange, and usually puts barriers too low. Spin–orbit coupling is left out, but for the levels of free O, OH and halogen atoms, which are from separate first-order PBE0 runs in our DFT code.", "thermal_terms": "Ideal gases at 1 bar, of rigid rotors with unscaled harmonic vibrations, each in one conformer. The entropy of modes under about 100 cm⁻¹ is damped by Grimme's formula. All the methods share these terms.", "rates": "Transition-state theory from the free reactants over each saddle, with Eckart's tunnelling. That is in series with their meeting, as hard spheres 5 Å across, and with the products' parting, by detailed balance with such a meeting (or for a single product, with its falling apart at kT/h). They're forward rates, in the limit of high pressure, with any complex in a steady state. An error of 10 kJ/mol changes one eightfold at 300 °C. The shared entropies' error can be tenfold too, and isn't in the spread."}, "known_errors": ["Against measurements on small molecules, ωB97M-V missed three of our five marks. Its reaction enthalpies are off by 7 kJ/mol on average (8%) in 27 cases with no transition metal, which passed, and by 20 (24%) in 14 with one, which missed. Its 16 rates of abstraction are off threefold on average, which passed. Its 12 other rates are off twentyfold, and their changes between like cases by 106%, which missed. The worst are its only two of transition metals: Ti(NMe2)4 with NH3 is ten million times too slow, for no known reason, and Fe(CO)4 with H2, which changes spin, 20,000 times too fast. Its 20 activation energies are off by 7 kJ/mol (42%), which missed. In that order CCSD(T), which lacks that Ti case, is off by 6%, 16%, elevenfold, eightfold and 21%. Four more cases have no calculated rate. Nearly all the rates are of silanes and germanes, and none is of Mo, W, Ru, Rh or Ir, nor of an exchange between centres, a silylation, an addition to an oxo or a transfer of O.", "In 47 random cases with a rate, most of them small, a separate search from other random starts gave one over ten times higher in 1 (2%), by 300,000 times, and over ten times lower in 2.", "DFT refines only the potential's lowest saddle for a stage, unless that fails. "], "molecules": {"Pt(CH3)3Cp": {"spin": "singlet", "reacting_bonds": ["C–H 1.10 Å, order 0.94"], "charges_e": ["Pt +0.49", "C -0.22"], "dipole_D": 1.34, "symmetry_number": 1}, "O": {"spin": "triplet", "dipole_D": 0.0, "symmetry_number": 1}, "Pt(CH2)(CH3)2Cp": {"spin": "doublet", "charges_e": ["Pt +0.50"], "dipole_D": 1.63, "symmetry_number": 1}, "OH": {"spin": "doublet", "reacting_bonds": ["O–H 0.98 Å, order 0.99"], "charges_e": ["O -0.17"], "dipole_D": 1.75, "symmetry_number": 1}}, "reaction_enthalpy_at_298_K_kJ_mol": {"ωB97M-V": -12.0, "PW6B95-D3(BJ)": -12.1, "PBE0-D3(BJ)": -20.1, "r²SCAN-D4": -39.5, "range": "27.5 kJ/mol, 131% of their mean size", "signs": "agree"}, "of_which_zero_point_kJ_mol": -14.8, "reaction_entropy_at_298_K_J_mol_K": 29.8, "ωB97M-V_reaction_free_energy_at_1_bar_kJ_mol": {"100 °C": -23.4, "200 °C": -27.0, "300 °C": -30.8, "400 °C": -34.8}, "paths": [{"whole_spin": "triplet", "tries": 208, "path": "The lowest found. A lower one may exist.", "stages": [{"imaginary_mode_cm-1": "1000i", "enthalpy_over_the_free_reactants_at_298_K_kJ_mol": {"ωB97M-V": -1.3, "PW6B95-D3(BJ)": -12.6, "PBE0-D3(BJ)": -20.5, "r²SCAN-D4": -44.6, "range": "43.3 kJ/mol, 219% of their mean size", "signs": "too near zero to tell"}, "of_which_zero_point_kJ_mol": -13.2, "entropy_at_298_K_J_mol_K": -122.9, "parting": ["C–H 1.24 Å, order 0.65"], "forming": ["O–H 1.30 Å, order 0.40"], "charge_on_the_first_reactants_atoms_e": 0.16, "spin_on_them": 0.51, "structure_Å": "Pt 0.00 0.00 0.00; C 0.82 0.78 1.66; H 1.90 0.94 1.66; H 0.64 -0.12 2.50; H 0.28 1.65 2.07; C 0.94 1.51 -1.02; H 1.88 1.82 -0.54; H 1.17 1.17 -2.04; H 0.27 2.38 -1.08; C 1.77 -1.02 -0.21; H 1.83 -1.79 0.57; H 2.64 -0.35 -0.12; H 1.79 -1.50 -1.20; C -1.52 -1.71 0.31; H -1.26 -2.63 0.83; C -2.06 -0.54 0.91; H -2.25 -0.41 1.98; C -2.27 0.44 -0.10; H -2.70 1.43 0.04; C -1.87 -0.14 -1.35; H -1.91 0.35 -2.32; C -1.41 -1.46 -1.10; H -1.04 -2.16 -1.85; O 0.29 -1.14 3.23"}], "lowest_complexes_found": [{"what": "the products' complex", "enthalpy_over_the_free_reactants_at_298_K_kJ_mol": {"ωB97M-V": -38.4, "PW6B95-D3(BJ)": -41.1, "PBE0-D3(BJ)": -49.1, "r²SCAN-D4": -72.1, "range": "33.7 kJ/mol, 67% of their mean size", "signs": "agree"}, "entropy_at_298_K_J_mol_K": -113.1, "parting": ["C–H 2.05 Å, order 0.14"], "forming": ["O–H 0.99 Å, order 0.90"], "charge_on_the_first_reactants_atoms_e": 0.2, "spin_on_them": 1.02}, {"what": "the reactants' complex", "enthalpy_over_the_free_reactants_at_298_K_kJ_mol": {"ωB97M-V": -12.0, "PW6B95-D3(BJ)": -23.3, "PBE0-D3(BJ)": -17.2, "r²SCAN-D4": -40.4, "range": "28.4 kJ/mol, 122% of their mean size", "signs": "agree"}, "entropy_at_298_K_J_mol_K": -116.5, "parting": ["C–H 1.10 Å, order 0.95"], "forming": ["O–H 2.27 Å, order 0.00"], "other_bonds_between_the_two": ["Pt–O 2.79 Å, order 0.17"], "charge_on_the_first_reactants_atoms_e": 0.08, "spin_on_them": 0.25}]}], "rates": {"°C": [100, 200, 300, 400], "log10_rate_constant_cm3_per_molecule_and_s": {"ωB97M-V": [-12.6, -12.5, -12.4, -12.3], "PW6B95-D3(BJ)": [-11.1, -11.3, -11.4, -11.5], "PBE0-D3(BJ)": [-10.1, -10.5, -10.7, -10.9], "r²SCAN-D4": [-9.2, -9.2, -9.2, -9.4], "range": [3.4, 3.3, 3.2, 2.9]}, "ωB97M-V_log10_chance_per_collision": [-3.3, -3.3, -3.2, -3.2], "ωB97M-V_limited_at_300_°C_by": "a saddle", "ωB97M-V_tunnelling_factor_at_the_highest_saddle": [1.3, 1.2, 1.1, 1.1]}, "run_times": ["search over shapes, conformers and spins, with the learned potential OrbMol-v2, 3 runs (2 to 23 atoms): 9 to 211 s each on 4 vCPUs (AMD EPYC, Intel Xeon).", "ωB97X-D3(BJ) relaxations and vibrations, and single points in four functionals, in PySCF, 2 runs (22 to 23 atoms): 1,538 to 5,127 s each on 8 vCPUs (AMD EPYC).", "ωB97X-D3(BJ) relaxations and vibrations, and single points in four functionals, in PySCF, 2 runs (1 to 2 atoms): 5 to 7 s each on 4 vCPUs (AMD EPYC).", "search for a reaction's path, with the learned potential OrbMol-v2, 2 runs (24 atoms): 824 to 1,004 s each on 16 vCPUs (AMD EPYC).", "ωB97X-D3(BJ) saddle search and vibrations, and single points in four functionals, in PySCF (24 atoms): 5,259 s on 8 vCPUs (Intel Xeon).", "ωB97X-D3(BJ) relaxation of a complex, its vibrations, and single points in four functionals, in PySCF, 2 runs (24 atoms): 4,606 to 8,675 s each on 8 vCPUs (AMD EPYC)."]}